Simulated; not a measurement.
{"material": "amorphous Si₆₀Mg₄₀ oxide", "family": "silicate, aluminate and oxynitride glasses", "design": {"Al": 0, "Mg": 40, "Sr": 0, "La": 0, "Y": 0, "Sc": 0, "Ta": 0, "Ti": 0, "nitrogen": 0}, "nominal_atomic_percent": {"Si": 23.08, "Mg": 15.38, "O": 61.54}, "method": "One small cell of this glass, which a learned potential quenched from the melt. r²SCAN in the DFT code relaxed the atoms without spin, in a cell whose volume the potential had set, and HSE06 was run on the result. A gap lies between a cell's highest filled and lowest empty levels at Γ, so tail and defect states count. The formation energy is from the elements' crystals and O₂ and N₂ molecules, with no correction. The quench is many orders of magnitude faster than any real melt's, and the glass has no hydrogen or pores, so a deposited film may be denser or lighter. This composition may crystallise or unmix when it is really melted.", "check_against_measurements": "None of these values has been checked against measurements.", "atoms_in_the_cell": {"Mg": 12, "O": 48, "Si": 18}, "shows_crystalline_order": false, "formation_energy_ev_per_atom": -2.91, "r2scan_gap_ev": 4.804, "hse06_gap_ev": 5.902, "relaxation": {"converged": true, "steps": 5, "energy_change_ev": -0.068, "largest_force_left_ev_per_angstrom": 0.031}, "structure_from_the_learned_potential": {"cubic_cell_side_angstrom": 10.113, "positions_angstrom": {"Mg": [[8.759, 7.53, 4.876], [8.301, 3.114, 3.668], [0.391, 3.528, 1.378], [8.488, 2.3, 9.777], [7.876, 5.147, 0.588], [0.307, 3.718, 6.928], [4.654, 1.867, 4.038], [5.621, 2.771, 9.365], [3.49, 8.968, 5.273], [2.438, 3.646, 4.405], [2.048, 1.983, 9.354], [1.245, 6.759, 6.076]], "O": [[4.859, 3.439, 0.943], [7.184, 6.91, 4.125], [3.16, 2.062, 5.331], [2.928, 0.041, 6.944], [6.93, 1.267, 9.088], [9.262, 9.31, 3.969], [6.499, 4.726, 9.137], [4.884, 5.403, 7.117], [8.725, 1.479, 2.819], [6.749, 3.751, 6.747], [10.08, 6.111, 4.656], [9.098, 6.944, 9.177], [9.69, 4.615, 10.052], [1.559, 6.39, 9.842], [7.329, 6.46, 7.295], [7.537, 1.161, 6.545], [6.943, 9.597, 2.514], [6.159, 5.291, 2.216], [7.328, 3.241, 0.971], [5.142, 7.674, 2.706], [1.548, 2.284, 7.473], [9.011, 3.203, 5.478], [9.538, 7.804, 6.646], [1.942, 0.163, 0.383], [3.807, 9.084, 9.218], [0.843, 0.805, 5.425], [4.767, 9.968, 4.087], [2.558, 5.018, 5.704], [2.724, 8.009, 1.352], [1.678, 8.619, 4.596], [4.786, 5.76, 4.488], [0.585, 5.472, 7.628], [0.102, 1.784, 0.47], [9.403, 9.558, 1.365], [4.48, 9.932, 1.506], [7.757, 9.006, 8.128], [2.214, 3.316, 0.601], [3.554, 3.115, 2.966], [3.354, 7.341, 6.219], [0.8, 6.43, 2.209], [0.968, 4.0, 3.24], [8.849, 4.765, 2.556], [6.263, 2.868, 3.388], [1.199, 0.477, 2.806], [3.231, 5.466, 1.638], [4.005, 1.597, 8.842], [8.941, 2.912, 8.0], [5.466, 9.957, 7.359]], "Si": [[8.035, 2.727, 6.681], [5.871, 6.4, 3.445], [4.087, 0.15, 8.136], [6.981, 0.274, 7.809], [0.742, 9.837, 4.206], [8.467, 10.048, 2.666], [5.361, 9.276, 2.741], [6.142, 3.647, 1.994], [8.451, 7.572, 7.791], [2.11, 1.351, 6.302], [3.925, 5.881, 5.896], [0.572, 0.459, 1.294], [6.403, 5.136, 7.592], [2.085, 6.549, 1.242], [0.211, 5.81, 9.145], [0.083, 5.375, 3.252], [3.275, 9.308, 0.613], [3.37, 3.837, 1.557]]}}, "structure_relaxed_by_dft": {"cubic_cell_side_angstrom": 10.113, "positions_angstrom": {"Mg": [[8.783, 7.503, 4.857], [8.304, 3.123, 3.701], [0.389, 3.547, 1.37], [8.464, 2.215, 9.793], [7.888, 5.133, 0.552], [0.286, 3.717, 6.973], [4.655, 1.882, 4.051], [5.629, 2.799, 9.341], [3.492, 8.963, 5.257], [2.446, 3.674, 4.407], [2.061, 1.997, 9.361], [1.255, 6.755, 6.07]], "O": [[4.856, 3.436, 0.939], [7.201, 6.868, 4.135], [3.158, 2.084, 5.342], [2.909, 0.045, 6.932], [6.89, 1.25, 9.066], [9.276, 9.3, 3.961], [6.52, 4.734, 9.131], [4.874, 5.399, 7.146], [8.714, 1.487, 2.84], [6.744, 3.733, 6.762], [10.103, 6.097, 4.645], [9.076, 6.958, 9.16], [9.717, 4.648, 10.044], [1.564, 6.434, 9.812], [7.342, 6.447, 7.25], [7.524, 1.161, 6.531], [6.949, 9.564, 2.539], [6.172, 5.283, 2.224], [7.331, 3.234, 0.953], [5.12, 7.668, 2.789], [1.539, 2.286, 7.487], [9.009, 3.209, 5.519], [9.534, 7.82, 6.628], [1.959, 0.175, 0.399], [3.795, 9.084, 9.205], [0.836, 0.836, 5.415], [4.765, 9.99, 4.079], [2.56, 5.012, 5.737], [2.721, 8.017, 1.367], [1.675, 8.622, 4.602], [4.807, 5.706, 4.513], [0.567, 5.489, 7.618], [0.116, 1.789, 0.486], [9.403, 9.582, 1.367], [4.505, 9.892, 1.493], [7.721, 8.999, 8.097], [2.226, 3.323, 0.607], [3.578, 3.156, 2.984], [3.375, 7.338, 6.198], [0.777, 6.428, 2.175], [1.0, 4.02, 3.22], [8.868, 4.744, 2.546], [6.267, 2.861, 3.374], [1.201, 0.488, 2.823], [3.206, 5.472, 1.638], [3.996, 1.601, 8.825], [8.924, 2.88, 8.035], [5.433, 9.962, 7.323]], "Si": [[8.033, 2.718, 6.709], [5.874, 6.371, 3.472], [4.071, 0.152, 8.121], [6.947, 0.268, 7.781], [0.743, 9.839, 4.221], [8.474, 10.057, 2.678], [5.363, 9.262, 2.758], [6.149, 3.643, 1.979], [8.441, 7.569, 7.764], [2.101, 1.362, 6.304], [3.928, 5.865, 5.908], [0.587, 0.468, 1.313], [6.409, 5.14, 7.582], [2.071, 6.556, 1.227], [0.208, 5.843, 9.133], [0.094, 5.374, 3.239], [3.283, 9.296, 0.608], [3.378, 3.851, 1.565]]}}, "run_times": ["a learned potential's quench at 7 K/ps in LAMMPS, 4 melts to a run, 4 runs (398 to 400 atoms): 2,809 to 3,095 s each on 4 vCPUs (AMD EPYC).", "a learned potential's quench of 6 small cells in LAMMPS (78 atoms): 199 s on 4 vCPUs (AMD EPYC).", "r²SCAN relaxation, 6 runs (78 atoms): 17 to 41 s each on 16 vCPUs (AMD EPYC, Intel Xeon).", "r²SCAN single point, 6 runs (78 atoms): 6 to 7 s each on 16 vCPUs (AMD EPYC).", "HSE06 single point, 6 runs (78 atoms): 12 to 29 s each on 16 vCPUs (AMD EPYC, Intel Xeon)."]}